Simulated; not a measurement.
{"series": "The slip by 1/2[1 -1 0] on (1 1 1), in the shuffle set in diamond-cubic C, by free carriers", "what_changes": "the free carriers", "about": "These values are gathered from the members' own records, and the series may have further members that aren't given here. A pair of members is compared in the methods that have both. The methods disagree on it if two put it in opposite orders, each by more than any stated margin, and it's otherwise too close to tell if one is within that margin. Signs are counted likewise. A percentage is null where the mean size is within the margin. Agreement between methods doesn't show that they're right.", "quantities": [{"quantity": "the highest energy on the straight path, in mJ/m²", "methods_and_checks": [{"for": ["10×10²⁰ free electrons per cm³", "2×10²⁰ free electrons per cm³", "2×10²⁰ free holes per cm³", "10×10²⁰ free holes per cm³"], "about": "r²SCAN relaxed a member in the DFT code, with plane waves and PAW, and any other functional is a single point on that structure, scaled to its own volume but for HSE06 and TASK. The carriers have a uniform background of opposite charge in place of dopants, in the neutral crystal's lattice. The smearing weakens their binding, and a deep level can draw only on the carriers of this short cell. The energy of slip hasn't been checked against measurements. The effect of strain or of carriers hasn't been checked against measurements."}, {"for": ["none"], "about": "r²SCAN relaxed a member in the DFT code, with plane waves and PAW, and any other functional is a single point on that structure, scaled to its own volume but for HSE06 and TASK. The energy of slip hasn't been checked against measurements."}], "members": [{"member": "10×10²⁰ free electrons per cm³", "note": "In HSE06 the DFT code warned of uncompensated_moments.", "r2SCAN": 8228.0, "HSE06": 9022.0, "PBEsol": 8252.0, "LDA": 8503.0}, {"member": "2×10²⁰ free electrons per cm³", "r2SCAN": 8948.0, "HSE06": 9860.0, "PBEsol": 9398.0, "LDA": 9710.0}, {"member": "none", "r2SCAN": 9131.0, "HSE06": 10067.0, "PBEsol": 9700.0, "LDA": 10034.0}, {"member": "2×10²⁰ free holes per cm³", "r2SCAN": 9080.0, "HSE06": 10009.0, "PBEsol": 9655.0, "LDA": 9986.0}, {"member": "10×10²⁰ free holes per cm³", "r2SCAN": 8877.0, "HSE06": 9766.0, "PBEsol": 9487.0, "LDA": 9818.0}], "agreement": {"margin": 5.0, "all methods": {"on_each_member's_sign": {"agree": 5, "disagree": 0}, "on_each_pair's_order": {"agree": 9, "disagree": 1}}, "HSE06 against r2SCAN": {"on_each_member's_sign": {"agree": 5, "disagree": 0}, "on_each_pair's_order": {"agree": 10, "disagree": 0}, "mean_difference": 892.0, "mean_absolute_difference_as_percent_of_the_mean_size": 10.1, "mean_absolute_difference_in_changes_between_members_as_percent_of_their_mean_size": 16.1}, "PBEsol against r2SCAN": {"on_each_member's_sign": {"agree": 5, "disagree": 0}, "on_each_pair's_order": {"agree": 9, "disagree": 1}, "mean_difference": 446.0, "mean_absolute_difference_as_percent_of_the_mean_size": 5.0, "mean_absolute_difference_in_changes_between_members_as_percent_of_their_mean_size": 64.6}, "LDA against r2SCAN": {"on_each_member's_sign": {"agree": 5, "disagree": 0}, "on_each_pair's_order": {"agree": 9, "disagree": 1}, "mean_difference": 757.0, "mean_absolute_difference_as_percent_of_the_mean_size": 8.6, "mean_absolute_difference_in_changes_between_members_as_percent_of_their_mean_size": 73.5}}}, {"quantity": "the highest energy on the path that relaxes sideways, in mJ/m²", "methods_and_checks": [{"for": ["10×10²⁰ free electrons per cm³", "2×10²⁰ free electrons per cm³", "2×10²⁰ free holes per cm³", "10×10²⁰ free holes per cm³"], "about": "r²SCAN relaxed a member in the DFT code, with plane waves and PAW, and any other functional is a single point on that structure, scaled to its own volume but for HSE06 and TASK. The carriers have a uniform background of opposite charge in place of dopants, in the neutral crystal's lattice. The smearing weakens their binding, and a deep level can draw only on the carriers of this short cell. The energy of slip hasn't been checked against measurements. The effect of strain or of carriers hasn't been checked against measurements."}, {"for": ["none"], "about": "r²SCAN relaxed a member in the DFT code, with plane waves and PAW, and any other functional is a single point on that structure, scaled to its own volume but for HSE06 and TASK. The energy of slip hasn't been checked against measurements."}], "members": [{"member": "10×10²⁰ free electrons per cm³", "note": "In HSE06 the DFT code warned of uncompensated_moments.", "r2SCAN": 7808.0, "HSE06": 8526.0, "PBEsol": 7492.0, "LDA": 7698.0}, {"member": "2×10²⁰ free electrons per cm³", "r2SCAN": 8655.0, "HSE06": 9521.0, "PBEsol": 8614.0, "LDA": 8881.0}, {"member": "none", "r2SCAN": 8866.0, "HSE06": 9768.0, "PBEsol": 8932.0, "LDA": 9216.0}, {"member": "2×10²⁰ free holes per cm³", "r2SCAN": 8816.0, "HSE06": 9711.0, "PBEsol": 8880.0, "LDA": 9162.0}, {"member": "10×10²⁰ free holes per cm³", "r2SCAN": 8620.0, "HSE06": 9477.0, "PBEsol": 8732.0, "LDA": 9012.0}], "agreement": {"margin": 5.0, "all methods": {"on_each_member's_sign": {"agree": 5, "disagree": 0}, "on_each_pair's_order": {"agree": 9, "disagree": 1}}, "HSE06 against r2SCAN": {"on_each_member's_sign": {"agree": 5, "disagree": 0}, "on_each_pair's_order": {"agree": 10, "disagree": 0}, "mean_difference": 848.0, "mean_absolute_difference_as_percent_of_the_mean_size": 9.9, "mean_absolute_difference_in_changes_between_members_as_percent_of_their_mean_size": 17.6}, "PBEsol against r2SCAN": {"on_each_member's_sign": {"agree": 5, "disagree": 0}, "on_each_pair's_order": {"agree": 9, "disagree": 1}, "mean_difference": -23.0, "mean_absolute_difference_as_percent_of_the_mean_size": 1.4, "mean_absolute_difference_in_changes_between_members_as_percent_of_their_mean_size": 41.7}, "LDA against r2SCAN": {"on_each_member's_sign": {"agree": 5, "disagree": 0}, "on_each_pair's_order": {"agree": 9, "disagree": 1}, "mean_difference": 241.0, "mean_absolute_difference_as_percent_of_the_mean_size": 3.3, "mean_absolute_difference_in_changes_between_members_as_percent_of_their_mean_size": 48.8}}}]}